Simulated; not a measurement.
{"formula": "FrCuThTe3", "space_group": "Cmcm", "property": "Bader charges", "method": {"name": "r²SCAN+rVV10, with Bader's analysis of the density", "program": "our DFT code", "known_error": "In our tests on over 100 crystals, our DFT code's and VASP's mean charges of an element differed by 0.01 e in the median, and by about 0.3 e at most, in perchlorates, where our DFT code's match a calculation with all the electrons."}, "notes": ["Sites are numbered by element in the order of the structure's list, and are given only where an element's atoms differ by 0.05 e or more.", "A Bader charge is not an oxidation state: in a salt it's usually smaller, and in an alloy it also counts how the atoms share the space.", "Our own script averages the atoms' charges, and gives any maximum of the density on a bond between two like atoms of a non-metal or metalloid to those atoms.", "The values leave out spin–orbit coupling.", "The remaining notes are on the crystal's structure and ground state.", "Nearly all the compounds of Fr from which the hull is built are copies of like elements' compounds, so a missing competing phase is likelier than usual.", "r²SCAN+rVV10 puts Cu's and Ag's filled d levels too high, so such a compound's gap is typically 0.6 to 1.1 eV too narrow, and can close.", "With spin–orbit coupling a gap in r²SCAN+rVV10 is usually too narrow, so it needn't be nearer the real one than the gap without."], "values": {"mean_charges_e": {"Fr": 0.79, "Cu": 0.17, "Th": 2.03, "Te": -1.0}, "charges_of_unlike_sites_e": {"Te1": -0.95, "Te2": -1.02}, "mean_basin_volumes_Å3": {"Fr": 43.6, "Cu": 17.0, "Th": 23.3, "Te": 45.7}}, "structure": {"cell": {"a": 4.435, "b": 17.124, "c": 11.636}, "sites": [["Fr", "4c", 0, 0.2585, 0.25], ["Cu", "4c", 0, 0.5318, 0.25], ["Th", "4a", 0, 0, 0], ["Te", "4c", 0, 0.9414, 0.25], ["Te", "8f", 0, 0.379, 0.565]], "relaxed_in": "r²SCAN+rVV10", "starting_structure": "a guess, made by putting other elements into another crystal's structure, with its cell estimated from like compounds, by learned potentials and a fit to DFT's volumes"}, "ground_state": {"method": "r²SCAN+rVV10", "program": "our DFT code", "energy_above_hull_meV_per_atom": 0, "magnetic_order": "none"}, "run_times": {"this_property": ["Our DFT code, r²SCAN+rVV10 single point with Bader charges (12 atoms, 120 k-points): 29 s on 16 vCPUs (Intel Xeon)."]}}